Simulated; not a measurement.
{"material": "amorphous Al₄₄Si₄₀Ta₁₆ oxynitride with 16% N", "family": "silicate, aluminate and oxynitride glasses", "design": {"Al": 44, "Mg": 0, "Sr": 0, "La": 0, "Y": 0, "Sc": 0, "Ta": 16, "Ti": 0, "nitrogen": 16}, "nominal_atomic_percent": {"Al": 16.16, "Si": 14.69, "Ta": 5.88, "O": 53.14, "N": 10.12}, "method": "One small cell of this glass, which a learned potential quenched from the melt. r²SCAN in the DFT code relaxed the atoms without spin, in a cell whose volume the potential had set, and HSE06 was run on the result. A gap lies between a cell's highest filled and lowest empty levels at Γ, so tail and defect states count. The formation energy is from the elements' crystals and O₂ and N₂ molecules, with no correction. The quench is many orders of magnitude faster than any real melt's, and the glass has no hydrogen or pores, so a deposited film may be denser or lighter. This composition may crystallise, unmix or lose nitrogen when it is really melted.", "check_against_measurements": "None of these values has been checked against measurements.", "atoms_in_the_cell": {"Al": 14, "N": 8, "O": 43, "Si": 12, "Ta": 4}, "shows_crystalline_order": false, "formation_energy_ev_per_atom": -2.641, "r2scan_gap_ev": 3.225, "hse06_gap_ev": 4.198, "relaxation": {"converged": true, "steps": 8, "energy_change_ev": -0.184, "largest_force_left_ev_per_angstrom": 0.015}, "structure_from_the_learned_potential": {"cubic_cell_side_angstrom": 10.188, "positions_angstrom": {"Al": [[6.445, 3.649, 1.372], [5.744, 5.785, 3.43], [3.176, 9.401, 5.309], [3.714, 0.937, 2.467], [9.071, 4.525, 5.511], [8.644, 6.032, 0.109], [0.328, 5.651, 8.203], [1.521, 7.202, 3.866], [5.143, 3.048, 8.311], [0.037, 2.98, 7.92], [6.322, 5.424, 6.516], [5.799, 1.013, 9.993], [3.341, 4.913, 5.054], [2.453, 0.424, 0.294]], "N": [[9.685, 9.095, 1.848], [0.134, 7.311, 6.905], [7.176, 10.106, 0.57], [9.861, 7.038, 4.088], [6.332, 0.944, 5.373], [7.005, 9.395, 3.262], [6.192, 2.803, 9.933], [5.319, 4.801, 4.995]], "O": [[7.527, 7.338, 0.123], [3.89, 2.597, 2.906], [1.876, 7.284, 2.165], [6.639, 2.845, 2.943], [0.921, 4.053, 9.104], [5.949, 8.78, 8.775], [6.425, 4.319, 7.937], [7.438, 5.903, 3.084], [2.7, 4.024, 0.938], [7.779, 3.375, 5.605], [1.907, 1.856, 9.779], [4.257, 9.776, 3.504], [4.816, 9.432, 6.431], [5.094, 7.369, 3.695], [8.981, 1.034, 2.76], [9.598, 6.129, 1.623], [0.039, 6.826, 9.621], [7.961, 5.986, 5.936], [3.302, 0.953, 5.818], [2.532, 8.597, 6.699], [7.176, 8.694, 6.206], [7.745, 4.501, 0.545], [4.213, 0.693, 0.746], [1.791, 9.072, 10.107], [9.01, 9.635, 4.979], [9.537, 4.492, 3.845], [1.974, 0.561, 2.094], [5.354, 8.366, 1.288], [10.167, 4.397, 6.813], [1.129, 1.497, 4.479], [5.476, 6.842, 7.021], [5.126, 4.767, 1.979], [2.366, 6.466, 5.308], [1.022, 1.841, 7.056], [3.575, 3.623, 8.688], [2.089, 6.09, 7.937], [5.004, 2.658, 6.453], [2.557, 3.506, 5.608], [1.684, 9.009, 4.233], [8.663, 5.208, 8.704], [8.644, 2.646, 8.591], [5.182, 1.103, 8.22], [2.987, 5.057, 3.35]], "Si": [[7.644, 3.833, 9.102], [1.865, 7.172, 6.806], [6.541, 8.557, 0.133], [5.81, 8.368, 7.211], [9.06, 5.853, 3.118], [5.442, 8.708, 2.893], [8.151, 9.982, 1.992], [3.596, 4.081, 2.257], [1.974, 2.052, 5.799], [2.328, 3.408, 9.652], [4.987, 0.976, 6.548], [7.354, 9.875, 4.894]], "Ta": [[6.242, 2.898, 4.78], [0.47, 0.168, 3.302], [0.69, 7.887, 0.878], [9.011, 7.645, 5.684]]}}, "structure_relaxed_by_dft": {"cubic_cell_side_angstrom": 10.188, "positions_angstrom": {"Al": [[6.44, 3.676, 1.352], [5.738, 5.785, 3.428], [3.159, 9.405, 5.345], [3.692, 0.943, 2.471], [9.078, 4.544, 5.515], [8.671, 6.045, 0.1], [0.336, 5.61, 8.233], [1.513, 7.215, 3.871], [5.154, 3.064, 8.31], [0.025, 2.964, 7.942], [6.324, 5.439, 6.51], [5.798, 1.026, 9.995], [3.338, 4.903, 5.044], [2.419, 0.408, 0.304]], "N": [[9.697, 9.078, 1.889], [0.145, 7.359, 6.866], [7.17, 10.108, 0.56], [9.859, 7.005, 4.103], [6.33, 0.962, 5.341], [7.005, 9.36, 3.246], [6.175, 2.81, 9.935], [5.308, 4.795, 4.996]], "O": [[7.554, 7.355, 0.148], [3.954, 2.586, 2.936], [1.893, 7.267, 2.175], [6.696, 2.908, 2.94], [0.921, 4.029, 9.123], [5.975, 8.761, 8.76], [6.43, 4.349, 7.949], [7.42, 5.95, 3.075], [2.729, 3.926, 0.935], [7.769, 3.386, 5.617], [1.88, 1.813, 9.738], [4.256, 9.767, 3.476], [4.817, 9.443, 6.434], [5.077, 7.368, 3.708], [8.954, 1.036, 2.737], [9.611, 6.129, 1.625], [0.075, 6.837, 9.617], [7.964, 5.991, 5.938], [3.306, 0.961, 5.842], [2.573, 8.573, 6.743], [7.172, 8.712, 6.167], [7.728, 4.534, 0.519], [4.186, 0.698, 0.752], [1.79, 9.043, 10.139], [9.028, 9.687, 4.928], [9.49, 4.484, 3.836], [1.94, 0.605, 2.111], [5.36, 8.335, 1.274], [10.178, 4.377, 6.814], [1.132, 1.504, 4.521], [5.478, 6.867, 6.994], [5.112, 4.769, 1.987], [2.353, 6.463, 5.304], [1.015, 1.825, 7.082], [3.557, 3.573, 8.655], [2.076, 6.069, 7.92], [5.039, 2.667, 6.457], [2.547, 3.517, 5.646], [1.68, 9.018, 4.259], [8.692, 5.222, 8.704], [8.623, 2.659, 8.589], [5.194, 1.106, 8.22], [2.952, 5.012, 3.345]], "Si": [[7.645, 3.856, 9.104], [1.864, 7.163, 6.805], [6.549, 8.554, 0.123], [5.826, 8.386, 7.184], [9.033, 5.844, 3.103], [5.431, 8.692, 2.874], [8.149, 9.944, 1.976], [3.605, 4.053, 2.261], [1.977, 2.065, 5.838], [2.33, 3.36, 9.64], [5.011, 0.992, 6.546], [7.354, 9.881, 4.865]], "Ta": [[6.258, 2.916, 4.755], [0.413, 0.216, 3.341], [0.692, 7.867, 0.903], [9.022, 7.66, 5.66]]}}, "run_times": ["a learned potential's quench at 7 K/ps in LAMMPS, 4 melts to a run, 4 runs (400 to 403 atoms): 3,144 to 3,178 s each on 4 vCPUs (AMD EPYC).", "a learned potential's quench of 6 small cells in LAMMPS (82 atoms): 246 s on 4 vCPUs (AMD EPYC).", "r²SCAN relaxation, 6 runs (76 to 82 atoms): 32 to 70 s each on 16 vCPUs (AMD EPYC, Intel Xeon).", "r²SCAN single point, 6 runs (76 to 82 atoms): 5 to 12 s each on 16 vCPUs (AMD EPYC, Intel Xeon).", "HSE06 single point, 6 runs (76 to 82 atoms): 11 to 34 s each on 16 vCPUs (AMD EPYC, Intel Xeon)."]}